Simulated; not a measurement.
{"formula": "La4IrZn3", "space_group": "P4/mmm", "property": "Bader charges", "method": {"name": "r²SCAN, with Bader's analysis of the density", "program": "our DFT code", "known_error": "In our tests on over 100 crystals, our DFT code's and VASP's mean charges of an element differed by 0.01 e in the median, and by about 0.3 e at most, in perchlorates, where our DFT code's match a calculation with all the electrons."}, "notes": ["Sites are numbered by element in the order of the structure's list, and are given only where an element's atoms differ by 0.05 e or more.", "A Bader charge is not an oxidation state: in a salt it's usually smaller, and in an alloy it also counts how the atoms share the space.", "Our own script averages the atoms' charges, and gives any maximum of the density on a bond between two like atoms of a non-metal or metalloid to those atoms.", "Electrons between the atoms, as in an electride, count as an atom's unless the density has a maximum there.", "The values leave out spin–orbit coupling."], "caution": "The crystal's structure or ground state is in some doubt; see the notes after the results.", "structure": {"cell": {"a": 3.709, "c": 14.947}, "sites": [["La", "2g", 0, 0, 0.1114], ["La", "2g", 0, 0, 0.3729], ["Ir", "1c", 0.5, 0.5, 0], ["Zn", "1d", 0.5, 0.5, 0.5], ["Zn", "2h", 0.5, 0.5, 0.249]], "relaxed_in": "r²SCAN", "starting_structure": "a guess, made by putting other elements into a known structure and scaling its cell"}, "values": {"mean_charges_e": {"La": 1.23, "Ir": -1.75, "Zn": -1.06}, "charges_of_unlike_sites_e": {"La1": 1.34, "La2": 1.12, "Zn1": -1.1, "Zn2": -1.04}, "mean_basin_volumes_Å3": {"La": 24.1, "Ir": 28.9, "Zn": 26.8}}, "ground_state": {"method": "r²SCAN", "program": "our DFT code", "energy_above_hull_meV_per_atom": 76, "magnetic_order": "ferromagnetic", "kind_of_order_is_decided_in_this_method": false}, "notes_on_the_results": {"notes": ["The remaining notes are on the crystal's structure and ground state.", "The magnetic order is undecided, since the lowest states are too close to rank with confidence. DFT often gives a metal weak moments that the real one lacks, so this one's may not be real."]}, "run_times": {"this_property": ["Our DFT code, r²SCAN single point with Bader charges (8 atoms, 484 k-points, spin-polarised): 91 s on 4 vCPUs (AMD EPYC)."]}}